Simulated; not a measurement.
{"material": "amorphous Si₄₈Y₃₆Ta₁₆ oxide", "family": "silicate, aluminate and oxynitride glasses", "design": {"Al": 0, "Mg": 0, "Sr": 0, "La": 0, "Y": 36, "Sc": 0, "Ta": 16, "Ti": 0, "nitrogen": 0}, "nominal_atomic_percent": {"Si": 16.55, "Y": 12.41, "Ta": 5.52, "O": 65.52}, "method": "One small cell of this glass, which a learned potential quenched from the melt. r²SCAN in the DFT code relaxed the atoms without spin, in a cell whose volume the potential had set, and HSE06 was run on the result. A gap lies between a cell's highest filled and lowest empty levels at Γ, so tail and defect states count. The formation energy is from the elements' crystals and O₂ and N₂ molecules, with no correction. The quench is many orders of magnitude faster than any real melt's, and the glass has no hydrogen or pores, so a deposited film may be denser or lighter. This composition may crystallise or unmix when it is really melted.", "check_against_measurements": "None of these values has been checked against measurements.", "atoms_in_the_cell": {"O": 52, "Si": 13, "Ta": 5, "Y": 9}, "shows_crystalline_order": false, "formation_energy_ev_per_atom": -3.235, "r2scan_gap_ev": 4.456, "hse06_gap_ev": 5.588, "relaxation": {"converged": true, "steps": 10, "energy_change_ev": -0.257, "largest_force_left_ev_per_angstrom": 0.04}, "structure_from_the_learned_potential": {"cubic_cell_side_angstrom": 10.333, "positions_angstrom": {"O": [[7.003, 0.943, 6.598], [4.939, 4.169, 1.733], [9.093, 10.144, 8.398], [1.166, 0.886, 0.275], [9.095, 2.819, 8.611], [10.032, 1.357, 6.037], [2.019, 6.693, 9.85], [0.857, 8.353, 1.79], [9.609, 5.82, 2.891], [1.066, 8.962, 8.75], [5.05, 3.075, 4.689], [0.854, 6.916, 5.121], [5.177, 5.603, 5.67], [2.3, 2.927, 9.713], [9.237, 7.408, 0.037], [6.177, 3.606, 6.877], [6.138, 2.392, 0.075], [0.749, 4.44, 7.862], [6.669, 7.027, 8.578], [0.747, 4.167, 4.711], [4.846, 4.592, 9.438], [4.65, 1.392, 2.142], [9.382, 9.265, 5.489], [8.479, 6.825, 5.63], [6.818, 7.2, 1.281], [1.39, 1.143, 7.938], [2.421, 7.056, 7.431], [2.56, 0.028, 3.37], [2.784, 1.664, 5.507], [0.003, 4.446, 0.06], [6.742, 8.742, 5.863], [7.155, 4.738, 0.357], [5.543, 7.19, 3.585], [4.943, 9.874, 7.391], [1.553, 9.17, 6.078], [7.897, 8.295, 3.514], [3.428, 7.57, 5.089], [3.601, 5.407, 3.651], [7.305, 1.429, 2.901], [2.82, 2.928, 2.945], [3.728, 8.526, 9.244], [9.494, 2.736, 2.221], [8.698, 5.398, 8.546], [2.314, 4.853, 1.453], [5.899, 10.178, 9.842], [5.939, 9.391, 2.152], [9.746, 0.145, 2.543], [3.405, 4.013, 6.822], [3.587, 0.749, 9.33], [5.202, 0.31, 4.811], [8.183, 0.761, 0.673], [8.358, 4.324, 5.277]], "Si": [[2.053, 7.623, 5.955], [5.928, 10.129, 6.151], [8.776, 1.337, 2.148], [2.269, 7.913, 8.858], [4.436, 6.481, 4.477], [9.81, 4.231, 8.872], [8.127, 8.332, 5.13], [3.49, 4.341, 2.449], [5.71, 3.978, 0.292], [4.558, 9.87, 8.95], [2.115, 1.37, 9.377], [4.804, 3.959, 6.05], [6.548, 7.994, 2.634]], "Ta": [[0.09, 10.204, 7.059], [3.708, 1.329, 3.968], [6.125, 0.745, 1.331], [7.626, 6.481, 10.039], [9.81, 5.488, 4.646]], "Y": [[1.312, 2.902, 6.347], [0.601, 6.325, 1.195], [7.558, 1.41, 8.734], [2.801, 4.858, 8.856], [0.772, 9.281, 3.68], [10.051, 9.506, 0.277], [7.174, 5.598, 6.961], [1.099, 2.92, 1.364], [7.247, 2.472, 5.02]]}}, "structure_relaxed_by_dft": {"cubic_cell_side_angstrom": 10.333, "positions_angstrom": {"O": [[7.038, 0.976, 6.492], [4.967, 4.115, 1.75], [9.118, 10.177, 8.365], [1.089, 0.904, 0.29], [9.066, 2.82, 8.633], [10.148, 1.341, 5.968], [2.01, 6.709, 9.829], [0.841, 8.369, 1.812], [9.601, 5.767, 2.888], [1.096, 9.01, 8.746], [5.015, 3.102, 4.707], [0.838, 6.989, 4.984], [5.17, 5.62, 5.686], [2.356, 2.882, 9.776], [9.313, 7.363, 0.043], [6.171, 3.629, 6.888], [6.08, 2.372, 0.034], [0.745, 4.392, 7.876], [6.711, 7.004, 8.697], [0.758, 4.215, 4.72], [4.843, 4.622, 9.474], [4.575, 1.262, 2.097], [9.369, 9.269, 5.576], [8.504, 6.824, 5.72], [6.93, 7.131, 1.366], [1.359, 1.212, 7.961], [2.286, 7.032, 7.365], [2.394, 0.163, 3.392], [2.886, 1.64, 5.598], [0.039, 4.438, 0.075], [6.719, 8.747, 5.907], [7.18, 4.668, 0.364], [5.576, 7.239, 3.628], [4.928, 10.006, 7.344], [1.567, 9.204, 6.027], [7.965, 8.256, 3.608], [3.426, 7.587, 5.083], [3.626, 5.447, 3.619], [7.232, 1.533, 2.792], [2.855, 2.946, 3.009], [3.772, 8.424, 9.056], [9.522, 2.694, 2.257], [8.709, 5.381, 8.578], [2.366, 4.834, 1.442], [5.868, 10.121, 9.802], [6.123, 9.4, 2.149], [9.583, 0.083, 2.51], [3.398, 4.028, 6.845], [3.505, 0.622, 9.374], [5.203, 0.313, 4.745], [8.178, 0.802, 0.583], [8.345, 4.334, 5.283]], "Si": [[2.018, 7.648, 5.89], [5.936, 10.172, 6.103], [8.714, 1.357, 2.07], [2.252, 7.893, 8.791], [4.456, 6.5, 4.484], [9.824, 4.21, 8.897], [8.132, 8.322, 5.231], [3.527, 4.337, 2.452], [5.714, 3.962, 0.293], [4.539, 9.831, 8.899], [2.077, 1.343, 9.412], [4.798, 3.981, 6.074], [6.647, 7.982, 2.677]], "Ta": [[0.139, 10.236, 7.065], [3.654, 1.332, 3.998], [6.057, 0.738, 1.267], [7.703, 6.412, 10.093], [9.798, 5.483, 4.643]], "Y": [[1.355, 2.923, 6.342], [0.664, 6.341, 1.218], [7.558, 1.418, 8.709], [2.794, 4.82, 8.922], [0.634, 9.307, 3.693], [10.022, 9.497, 0.286], [7.182, 5.613, 7.005], [1.121, 2.906, 1.394], [7.168, 2.54, 4.938]]}}, "run_times": ["a learned potential's quench at 7 K/ps in LAMMPS, 4 melts to a run, 4 runs (400 to 403 atoms): 3,582 to 3,655 s each on 4 vCPUs (AMD EPYC).", "a learned potential's quench of 6 small cells in LAMMPS (78 atoms): 166 s on 4 vCPUs (Intel Xeon).", "r²SCAN relaxation, 6 runs (78 to 79 atoms): 29 to 130 s each on 16 vCPUs (AMD EPYC, Intel Xeon).", "r²SCAN single point, 6 runs (78 to 79 atoms): 6 to 14 s each on 16 vCPUs (AMD EPYC, Intel Xeon).", "HSE06 single point, 6 runs (78 to 79 atoms): 14 to 31 s each on 16 vCPUs (AMD EPYC)."]}